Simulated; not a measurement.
{"material": "P6₃/mmc C(0001) on P-3m1 La₂O₃(0001)", "family": "metals on semiconductors and insulators", "design": {"substrate": "La2O3", "film": "C P6_3/mmc", "fit": 1}, "method": "One abrupt interface between two stoichiometric slabs in vacuum, at 0 K, with the film strained to the substrate. Indices are on the axes of each space group's standard setting. Each crystal was relaxed beforehand in r²SCAN+rVV10 in VASP. The learned potential PET-MAD ranked its faces and endings, and with D3 chose the arrangement, and but for magnetic metals and some other magnets set the film's thinning and inner displacements and each slab's far face, which DFT holds as they are. r²SCAN+rVV10 in our DFT code (PAW, 480 eV, dipole correction) relaxed up to 6 Å on each side of the interface, and the same atoms of each slab alone, for up to three pairs of endings. The values are those of the pair with the highest work of separation less the cost of its two cuts, which is the potential's less what the bare slabs gain in DFT. Band edges are those of the unstrained bulk crystals in HSE06, plus any spin–orbit shift from r²SCAN in VASP, lined up by the atoms' potentials in each slab's middle, and followed to the interface along any field there.", "check_against_measurements": {"summary": "The barriers were compared with published measurements on 249 pairs, whatever face was measured and with a pair's two barriers related by its measured gap, and were 0.45 eV off for electrons and 0.53 for holes (root mean square), with the largest misses on wide gaps. Their differences between two substrates under one metal beat predicting none, though for electrons only narrowly without the gaps of over 5 eV, but those between two metals on one substrate didn't: they were 0.44 eV off against 0.38, though 70% of those measured at 0.2 eV or more had the right sign. The works were compared with those of 62 pairs, mostly from liquid drops on ceramics or glass and then raised by 28% (the median by which the solid metals' calculated surface energies exceed their liquids' measured surface tensions), and were 0.76 J/m² too high on average, most of all on nitrides, SiC and diamond, and their differences were worse than predicting none (1.04 against 0.54 J/m²). The dipole is unchecked. Where two metals' barriers were calculated to differ by 0.65 eV or more, the measured difference was typically a third of that, so a ranking of metals is the calculation's, and may not hold in real contacts. The 25 electron barriers that were calculated at 0.6 eV or less, with 1.5 eV or more for holes, were 0.5 eV too low on average. About a fifth of the library was added after this comparison: most of its magnets, ordered alloys and semimetals, every crystal of over 24 atoms, and those with Pr, Nd or a noble gas. Eleven electron barriers with those metals, seven of them Cr's, were then 0.77 eV off, or 0.43 without Cr on BN, which was 2.2 eV too low. Three more were stopped unfinished.", "properties": {"electron barrier": {"bar": "missed, with an error in a change of substrate of 0.63 eV, against a bar of 0.40 and 1.31 for predicting no change", "least_change_taken_as_resolved": "0.65 eV"}, "hole barrier": {"bar": "missed, with an error in a change of substrate of 0.80 eV, against a bar of 0.40 and 1.71 for predicting no change", "least_change_taken_as_resolved": "0.8 eV"}}, "failed": {"a barrier's change between two metals on one substrate": "an error of 0.44 eV, against a bar of 0.40 and 0.38 for predicting no change", "work of separation": "an error in a change of 1.04 J/m², against a bar of 0.45 and 0.54 for predicting no change"}}, "known_limit": "Against measurements of liquid metals on crystals with a gap, this method's works of separation did worse than predicting no change. They are those of ideal, clean faces, and can be many times the measured ones, above all on diamond, SiC and nitrides.", "warnings": ["Nothing tests how far the two crystals would react in time, or whether this interface could be grown. Other faces, endings or oxygen contents can give very different values."], "caution": "Some of these results are doubtful; see the notes after them.", "substrate": {"formula": "La2O3", "space_group": "P-3m1", "lattice_lengths_A": [3.924, 3.924, 6.077], "face": "(0001)", "cells_in_the_ending": 1, "outer_planes_before_relaxing": "O, La at 0.7 Å, O at 2.1 Å", "on_the_relaxed_bare_face": "each element's outermost atom lies at a depth of 0.0 Å for O and 0.6 Å for La", "hse06_gap_eV": 5.27, "r2scan_rvv10_gap_without_spin_orbit_coupling_eV": 4.18, "spin_orbit_coupling_included": true, "bare_ionisation_energy_eV": 6.37, "bare_electron_affinity_eV": 1.09}, "film": {"formula": "C", "space_group": "P6_3/mmc", "lattice_lengths_A": [2.456, 2.456, 6.64], "face": "(0001)", "cells_in_the_ending": 1, "outer_planes_before_relaxing": "C₂, C₂ at 3.3 Å", "note": "The lattice lengths are the unstrained crystal's, and the bare levels the strained film's.", "bare_work_function_eV": 4.68}, "fit": "7 cells of C(0001) on 3 of La₂O₃(0001), with [5-4-10] along [1-100], in 40.0 Å² and 101 atoms; the film is strained by +4.6% and +4.6% in the plane and +0.4% along its normal", "values": {"electron_barrier_eV": 3.95, "hole_barrier_eV": 1.33, "work_of_separation_J_per_m2": 0.36, "shortest_distance_across_A": 3.15, "interface_dipole_eV": -0.36}, "standard_errors": {"electron_barrier_eV": 0.08, "hole_barrier_eV": 0.08, "interface_dipole_eV": 0.08}, "definitions": {"electron_barrier_eV": "The substrate's conduction edge less the Fermi level.", "hole_barrier_eV": "The Fermi level less the substrate's valence edge.", "work_of_separation_J_per_m2": "The energy to part the interface into two relaxed slabs, with the film still strained.", "shortest_distance_across_A": "The shortest distance between an atom of the substrate and one of the film.", "interface_dipole_eV": "How far joining raises the film's levels against the substrate's, from where a common vacuum level puts them.", "standard_errors": "Rough allowances for tied endings, a field in a slab, charge in r²SCAN's bands or a semimetal's gap on the k-mesh. They aren't statistical, and leave out the method's own error."}, "search": ["the learned potential PET-MAD, with D3's dispersion, relaxed 32 placings, and has a work of separation of 0.25 J/m² for this one", "La₂O₃ ends, before relaxing and in one cell of its face, in O, La at 0.7 Å, O at 2.1 Å", "C ends, before relaxing and in one cell of its face, in C₂, C₂ at 3.3 Å"], "other_endings": [], "bonding": "shortest distance across 3.15 Å (C–O, the film's atom first); contacts within 1.17 times their covalent radii and 0.7 Å of both atoms' shortest: none", "structure": {"cell_A": [[0.0, 6.797, 0.0], [-5.886, -3.398, 0.0], [0.0, 0.0, 43.2]], "symbols": "O La O La O O La O La O O La O La O O La O La O O La O La O O La O La O O La O La O O La O La O O La O La O C C C C C C C C C C C C C C C C C C C C C C C C C C C C C C C C C C C C C C C C C C C C C C C C C C C C C C C C", "substrate_atoms": 45, "positions_from_the_learned_potential_A": [[-3.93, 2.26, 6.52], [-1.96, 1.13, 7.15], [-3.92, 0.01, 8.68], [-3.93, 2.26, 10.18], [-1.96, 1.13, 10.85], [-3.92, 2.27, 12.61], [-1.96, 1.13, 13.27], [-3.92, 0.0, 14.76], [-3.92, 2.27, 16.25], [-1.96, 1.13, 16.91], [-3.93, 2.27, 18.66], [-1.96, 1.13, 19.36], [-3.92, 0.02, 20.8], [-3.92, 2.27, 22.4], [-1.96, 1.13, 22.91], [-0.0, 2.26, 6.52], [-3.93, 4.53, 7.15], [-5.88, -3.39, 8.68], [-0.0, 2.26, 10.18], [-3.92, 4.53, 10.85], [-0.0, 2.27, 12.61], [-3.92, -2.27, 13.27], [0.0, 0.0, 14.76], [-0.0, 2.27, 16.25], [-3.92, -2.27, 16.91], [-5.88, -1.13, 18.66], [-3.93, -2.27, 19.36], [-0.01, 0.01, 20.8], [-0.01, 2.27, 22.38], [-3.92, -2.26, 22.88], [-1.96, 5.66, 6.52], [-0.0, 4.53, 7.15], [-1.96, 3.4, 8.68], [-1.96, 5.66, 10.18], [-5.88, 1.13, 10.85], [-1.96, 5.66, 12.61], [-0.0, 4.53, 13.27], [-1.96, 3.4, 14.76], [-1.96, 5.66, 16.25], [-0.0, 4.53, 16.91], [-1.96, 5.66, 18.66], [-0.0, 4.53, 19.36], [-1.95, 3.39, 20.8], [-1.96, -1.13, 22.38], [-0.0, 4.54, 22.89], [-4.95, 1.25, 36.68], [-4.67, -0.2, 36.68], [-4.96, 1.25, 32.98], [-3.56, 0.76, 32.98], [-5.0, 1.25, 29.37], [-4.72, -0.2, 29.37], [-5.05, 1.26, 25.87], [-3.65, 0.77, 25.87], [-2.43, 1.74, 36.68], [-2.15, 0.28, 36.68], [-2.44, 1.73, 32.98], [-1.04, 1.25, 32.98], [-2.48, 1.74, 29.37], [-2.2, 0.28, 29.37], [-2.52, 1.75, 25.87], [-1.12, 1.26, 25.87], [-3.27, -0.69, 36.68], [-2.99, 4.65, 36.68], [-3.28, -0.69, 32.98], [-1.88, 5.62, 32.98], [-3.32, -0.69, 29.37], [-3.04, 4.65, 29.37], [-3.37, -0.68, 25.86], [-1.96, 5.63, 25.85], [-5.79, -1.17, 36.68], [-5.51, -2.63, 36.68], [-5.81, -1.18, 32.98], [-4.4, -1.67, 32.98], [-5.84, -1.18, 29.37], [-5.56, -2.63, 29.37], [-0.0, 2.23, 25.87], [-4.48, -1.65, 25.87], [-0.75, -0.2, 36.68], [-0.47, 5.14, 36.68], [-0.76, -0.21, 32.98], [-5.24, 2.7, 32.98], [-0.8, -0.21, 29.37], [-0.52, 5.13, 29.37], [-0.84, -0.19, 25.86], [-5.33, 2.72, 25.87], [-1.59, 4.17, 36.68], [-1.31, 2.71, 36.68], [-1.6, 4.16, 32.98], [-0.2, 3.67, 32.98], [-1.64, 4.16, 29.37], [-1.36, 2.71, 29.37], [-1.68, 4.17, 25.86], [-0.28, 3.69, 25.87], [-4.11, 3.68, 36.68], [-3.83, 2.22, 36.68], [-4.12, 3.67, 32.98], [-2.72, 3.19, 32.98], [-4.16, 3.68, 29.37], [-3.88, 2.22, 29.37], [-4.21, 3.69, 25.87], [-2.8, 3.2, 25.86]], "relaxed_positions_A": [[-3.93, 2.26, 6.52], [-1.96, 1.13, 7.15], [-3.92, 0.01, 8.68], [-3.93, 2.26, 10.18], [-1.96, 1.13, 10.85], [-3.92, 2.27, 12.61], [-1.96, 1.13, 13.27], [-3.92, 0.0, 14.76], [-3.92, 2.27, 16.25], [-1.96, 1.13, 16.91], [-3.92, 2.27, 18.69], [-1.96, 1.13, 19.35], [-3.92, 0.0, 20.83], [-3.92, 2.27, 22.34], [-1.96, 1.13, 22.93], [-0.0, 2.26, 6.52], [-3.93, 4.53, 7.15], [-5.88, -3.39, 8.68], [-0.0, 2.26, 10.18], [-3.92, 4.53, 10.85], [0.0, 2.27, 12.61], [-3.92, -2.27, 13.27], [0.0, 0.0, 14.76], [0.0, 2.27, 16.25], [-3.92, -2.27, 16.91], [-5.89, -1.13, 18.7], [-3.92, -2.27, 19.35], [0.0, -0.0, 20.83], [0.0, 2.27, 22.32], [-3.92, -2.26, 22.93], [-1.96, 5.66, 6.52], [-0.0, 4.53, 7.15], [-1.96, 3.4, 8.68], [-1.96, 5.66, 10.18], [-5.88, 1.13, 10.85], [-1.96, 5.66, 12.61], [0.0, 4.53, 13.27], [-1.96, 3.4, 14.76], [-1.96, 5.66, 16.25], [0.0, 4.53, 16.91], [-1.96, 5.66, 18.7], [0.0, 4.53, 19.35], [-1.96, 3.39, 20.83], [-1.96, -1.13, 22.33], [0.0, 4.53, 22.93], [-4.95, 1.25, 36.42], [-4.67, -0.2, 36.42], [-4.96, 1.25, 32.72], [-3.56, 0.76, 32.72], [-5.06, 1.26, 29.35], [-4.78, -0.2, 29.35], [-4.99, 1.26, 25.97], [-3.59, 0.77, 25.97], [-2.43, 1.74, 36.42], [-2.15, 0.28, 36.42], [-2.44, 1.73, 32.72], [-1.04, 1.25, 32.72], [-2.54, 1.74, 29.34], [-2.26, 0.29, 29.34], [-2.47, 1.74, 25.98], [-1.07, 1.25, 25.97], [-3.27, -0.69, 36.42], [-2.99, 4.65, 36.42], [-3.28, -0.7, 32.72], [-1.88, 5.62, 32.72], [-3.38, -0.69, 29.34], [-3.1, 4.65, 29.34], [-3.31, -0.69, 25.97], [-1.9, 5.62, 25.96], [-5.79, -1.17, 36.42], [-5.51, -2.63, 36.42], [-5.8, -1.18, 32.72], [-4.4, -1.67, 32.72], [-5.91, -1.17, 29.34], [-5.63, -2.63, 29.35], [0.06, 2.23, 25.97], [-4.43, -1.66, 25.97], [-0.75, -0.2, 36.42], [-0.47, 5.14, 36.42], [-0.76, -0.21, 32.72], [-5.24, 2.7, 32.72], [-0.86, -0.2, 29.35], [-0.58, 5.14, 29.35], [-0.78, -0.2, 25.97], [-5.27, 2.71, 25.97], [-1.59, 4.17, 36.42], [-1.31, 2.71, 36.42], [-1.6, 4.16, 32.72], [-0.2, 3.67, 32.72], [-1.7, 4.17, 29.34], [-1.42, 2.71, 29.34], [-1.62, 4.17, 25.96], [-0.22, 3.68, 25.97], [-4.11, 3.68, 36.42], [-3.83, 2.22, 36.42], [-4.12, 3.67, 32.72], [-2.72, 3.19, 32.72], [-4.23, 3.68, 29.35], [-3.94, 2.23, 29.35], [-4.15, 3.68, 25.98], [-2.75, 3.19, 25.97]], "largest_force_eV_per_A": 0.127}, "notes_on_the_results": {"warnings": ["C has few states at its Fermi level, which its faces, strain or doping can therefore move, and it's calculated without spin–orbit coupling. On this k-mesh its slab shows a gap of 0.16 eV, within which that level is unsure, and the standard errors allow half of it."]}, "run_times": ["structure search with the learned potential PET-MAD and D3 (101 atoms): 279 s on 16 vCPUs (Intel Xeon).", "r²SCAN+rVV10 potentials and edges of a bulk crystal in our DFT code (5 atoms): 6 s on 16 vCPUs (AMD EPYC).", "HSE06 band edges of a bulk crystal in our DFT code (5 atoms): 7 s on 16 vCPUs (AMD EPYC).", "r²SCAN+rVV10 relaxation of a slab in our DFT code, 3 runs (45 to 101 atoms): 53 to 574 s each on 16 vCPUs (AMD EPYC).", "r²SCAN+rVV10 single point of a slab in our DFT code (101 atoms): 356 s on 60 vCPUs (Intel Xeon).", "r²SCAN+rVV10 single point of a slab in our DFT code, 2 runs (45 to 56 atoms): 62 to 63 s each on 16 vCPUs (AMD EPYC)."]}